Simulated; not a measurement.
{"series": "Thermal ALD from Ti(N(CH3)2)4 and SiH2Cl2", "what_changes": "the film or its face", "about": "These values are gathered from the members' own records, and the series may have further members that aren't given here. A pair of members is compared in the methods that have both. The methods disagree on it if two put it in opposite orders, each by more than any stated margin, and it's otherwise too close to tell if one is within that margin. Signs are counted likewise. A percentage is null where the mean size is within the margin. Agreement between methods doesn't show that they're right.", "quantities": [{"quantity": "the lowest temperature at which the precursor by itself goes on depositing its metal, or a carbide, nitride, oxide or phosphide of it, in K", "methods_and_checks": ["Our own mean-field simulations of thermal ALD on one face of the film, every 25 °C from 50 to 650 °C, with rate constants from plane-wave DFT: rev-vdW-DF2's structures and vibrations, and each functional's single points. Doses are 10 Pa of the precursor for 2 s and 100 Pa of each co-reactant for 10 s. optB88-vdW is close kin to rev-vdW-DF2, and RPBE has no dispersion, which can give a molecule a false barrier to landing. The model has only the film's own surface and buries free carbon only where a quantity says so, so it can miss the decomposition that ends a real window. It assumes that by-products never return, so that an uphill cycle can run, that a dose of Si or B limits itself, and that just one layer of a compound film can react in a cycle, and mixes freely. It also assumes that H and a co-reactant's own species don't crowd the precursor's, though in DFT's layers they do. Many windows rest on that, so a note gives rev-vdW-DF2's value with shared crowding where it differs. Each cycle has its own list of steps, whose choice can change a carbon-bearing precursor's growth hundreds of times, and decide whether there is any. A full layer can jam, since a step's products need their whole size in it, which can give a false lack of growth. Growth can be very sensitive to those sizes: making one residue 7% smaller cut one cycle's a hundredfold, and giving fragments that differ only in H their own sizes, in place of one, moved some onsets by over 200 K, in several functionals alike. Growth counts as the film's where it's near its composition, the precursor doesn't go on depositing with its residues, and no one foreign solid stays favoured, with over one atom a nm² of its foreign elements on the face, through all the doses (in unlimited growth, the precursor's) of the last cycle, or of most of the last ones where they swing. One usually is after some dose, so a real film may be impure. Growth doesn't count as self-limited where a longer dose of the precursor, or of a co-reactant with Al or Zn, was found to raise the deposit steeply, to several layers. All four functionals put every checked deposition from a halide, a carbonyl or RuO4 too far uphill, by about half of its enthalpy's mean size, so a lack of growth, or etching, may be false even where they agree. This model missed our pass mark against published processes (70% of each outcome right, and temperatures within 50 K, better than guessing their median and 75% in order). So did an earlier version, whose cases guided its changes. It ran at its own doses, on flat faces, and is fitted to no case, but wasn't built blind to any. Growth counted, self-limited or not, at any temperature that the paper tried, unless one foreign solid stayed favoured. The figures are rev-vdW-DF2's. Its new cases are too few for a pass. Of 6 processes that grew the metal, it grew it in 3, but all of those are just old cases with one more dose. In 6 that grew an oxide or a nitride, it grew no metal, but nothing else either. For 7 precursors, its temperatures of decomposition were a mean 219 K from the published ones (42% of the absolute temperature; +162 K with its sign), or 120 K (23%; +40 K) if their carbon can become graphite, against 85 K for guessing their median. Many of the published ones are only upper bounds, and one is disputed. On the old cases, which are no test of the changes, it grew the metal in 19 of the 24 that did (RPBE in 4, and rev-vdW-DF2 in 2 if every adsorbate crowds every other), and wrongly in 3 of the 11 that didn't. It was off by 78 K (16%; +58 K) in 18 lowest reported temperatures of growth, against 47 K for guessing, and by 267 K (50%; +255 K) in 8 of decomposition, or 126 K (24%; +37 K) with graphite, against 86 K. Temperatures outside 50 to 650 °C count as those ends, and without graphite 9 of the 15 precursors didn't decompose below 650 °C. Most of the processes that grew the metal burn the ligands of Ru, Rh or Ir, and none confirms the model's growth from a chloride, or of a silicide or an aluminide. The model also missed our pass mark on published processes for Co, Cu, Ni, Pt, W and four nitrides, with no silicide or aluminide among them. They were listed beforehand, but the model was then changed after runs on closely related cycles, and a few weren't calculated. In rev-vdW-DF2 it grew the metal in 13 of 15 that did (7 if every adsorbate crowds every other, and 4 in RPBE), though two of those were only a Cu precursor's own decomposition. The count stayed at 13 until more of nitrogen's steps were added, which made it 14, but that came after these results had been seen, so the gain is no test. It grew the metal in just 2 of 12 more that had been set aside as poorer tests. It grew a conducting nitride in 2 of 10 that did, and only from 450 °C. Of 28 that gave an oxide, another nitride or nothing, it wrongly grew the conductor in 11 (4 with that crowding), and nothing in 14. With O₂ or O₃ as the only co-reactant, all 12 processes of Co, Cu, Ni and W really gave oxides, but it gave the metal in 7. It was off by a mean 122 K (23% of the absolute temperature; +89 K with its sign) in 11 lowest reported temperatures of growth, most of all on the nitrides, against 79 K for guessing their median. In 11 temperatures of decomposition, many only bounds and none on Cu or Ni, it was off by 264 K (51%; +264 K), or 135 K (26%; +84 K) with graphite, against 66 K. Those figures count as 650 °C the 2 that didn't grow below that, and the 7 that didn't decompose (1 with graphite)."], "members": [{"member": "C49-TiSi₂(021)", "note": "No temperature can be given in rev-vdW-DF2, r²SCAN+rVV10, optB88-vdW and RPBE. The precursor's carbon has no sink in the model's main runs, so any that stays shuts the face, and limits the growth by assumption. A lack of deposition by the precursor alone, or a window's upper end, is therefore no sign that it's stable. In the other limit, if its carbon can also become graphite with no barrier, which may be too easy, the precursor alone first goes on depositing at 600 °C in rev-vdW-DF2. Only bare C atoms and chains become graphite, so any other fragments can jam the face, and delay that by over 100 K."}, {"member": "C54-TiSi₂(111)", "note": "No temperature can be given in RPBE. With shared crowding, 448 K. Any metal from the precursor by itself grows at this compound face's rates, though it would soon cover the face, so such growth may be false. The precursor's carbon has no sink in the model's main runs, so any that stays shuts the face, and limits the growth by assumption. A lack of deposition by the precursor alone, or a window's upper end, is therefore no sign that it's stable. In the other limit, if its carbon can also become graphite with no barrier, which may be too easy, the precursor alone first goes on depositing at 150 °C in rev-vdW-DF2. Only bare C atoms and chains become graphite, so any other fragments can jam the face, and delay that by over 100 K. Near or below the simulated amounts of C*, DFT's layers rebuild the face or react, so their saturation is unsure, and a real face may go on reacting.", "rev-vdW-DF2": 523.0, "r²SCAN+rVV10": 523.0, "optB88-vdW": 473.0}, {"member": "C54-TiSi₂(131)", "note": "No temperature can be given in rev-vdW-DF2, r²SCAN+rVV10, optB88-vdW and RPBE. The precursor's carbon has no sink in the model's main runs, so any that stays shuts the face, and limits the growth by assumption. A lack of deposition by the precursor alone, or a window's upper end, is therefore no sign that it's stable. In the other limit, if its carbon can also become graphite with no barrier, which may be too easy, the precursor alone first goes on depositing at 375 °C in rev-vdW-DF2. Only bare C atoms and chains become graphite, so any other fragments can jam the face, and delay that by over 100 K."}, {"member": "TiSi(210)", "note": "No temperature can be given in RPBE. With shared crowding, 498 K. Any metal from the precursor by itself grows at this compound face's rates, though it would soon cover the face, so such growth may be false. The precursor's carbon has no sink in the model's main runs, so any that stays shuts the face, and limits the growth by assumption. A lack of deposition by the precursor alone, or a window's upper end, is therefore no sign that it's stable. In the other limit, if its carbon can also become graphite with no barrier, which may be too easy, the precursor alone first goes on depositing at 200 °C in rev-vdW-DF2. Only bare C atoms and chains become graphite, so any other fragments can jam the face, and delay that by over 100 K.", "rev-vdW-DF2": 548.0, "r²SCAN+rVV10": 598.0, "optB88-vdW": 548.0}, {"member": "Ti₅Si₃(0001)", "note": "No temperature can be given in rev-vdW-DF2, r²SCAN+rVV10, optB88-vdW and RPBE. The precursor's carbon has no sink in the model's main runs, so any that stays shuts the face, and limits the growth by assumption. A lack of deposition by the precursor alone, or a window's upper end, is therefore no sign that it's stable. In the other limit, if its carbon can also become graphite with no barrier, which may be too easy, the precursor alone still stops up to 650 °C in rev-vdW-DF2. Other residues, or fragments that don't reach bare C, can still shut the face, so that is no sign of stability either."}], "agreement": {"margin": 25.0, "all methods": {"on_each_member's_sign": {"agree": 2, "disagree": 0}, "on_each_pair's_order": {"agree": 0, "disagree": 0, "too_close_to_tell": 1}}, "r²SCAN+rVV10 against rev-vdW-DF2": {"on_each_member's_sign": {"agree": 2, "disagree": 0}, "on_each_pair's_order": {"agree": 0, "disagree": 0, "too_close_to_tell": 1}, "mean_difference": 25.0, "mean_absolute_difference_as_percent_of_the_mean_size": 4.7, "mean_absolute_difference_in_changes_between_members_as_percent_of_their_mean_size": null}, "optB88-vdW against rev-vdW-DF2": {"on_each_member's_sign": {"agree": 2, "disagree": 0}, "on_each_pair's_order": {"agree": 0, "disagree": 0, "too_close_to_tell": 1}, "mean_difference": -25.0, "mean_absolute_difference_as_percent_of_the_mean_size": 4.7, "mean_absolute_difference_in_changes_between_members_as_percent_of_their_mean_size": null}}}, {"quantity": "the lowest temperature at which one dose of the precursor by itself leaves a C atom a nm² in broken ligands, in K", "methods_and_checks": ["Our own mean-field simulations of thermal ALD on one face of the film, every 25 °C from 50 to 650 °C, with rate constants from plane-wave DFT: rev-vdW-DF2's structures and vibrations, and each functional's single points. Doses are 10 Pa of the precursor for 2 s and 100 Pa of each co-reactant for 10 s. optB88-vdW is close kin to rev-vdW-DF2, and RPBE has no dispersion, which can give a molecule a false barrier to landing. The model has only the film's own surface and buries free carbon only where a quantity says so, so it can miss the decomposition that ends a real window. It assumes that by-products never return, so that an uphill cycle can run, that a dose of Si or B limits itself, and that just one layer of a compound film can react in a cycle, and mixes freely. It also assumes that H and a co-reactant's own species don't crowd the precursor's, though in DFT's layers they do. Many windows rest on that, so a note gives rev-vdW-DF2's value with shared crowding where it differs. Each cycle has its own list of steps, whose choice can change a carbon-bearing precursor's growth hundreds of times, and decide whether there is any. A full layer can jam, since a step's products need their whole size in it, which can give a false lack of growth. Growth can be very sensitive to those sizes: making one residue 7% smaller cut one cycle's a hundredfold, and giving fragments that differ only in H their own sizes, in place of one, moved some onsets by over 200 K, in several functionals alike. Growth counts as the film's where it's near its composition, the precursor doesn't go on depositing with its residues, and no one foreign solid stays favoured, with over one atom a nm² of its foreign elements on the face, through all the doses (in unlimited growth, the precursor's) of the last cycle, or of most of the last ones where they swing. One usually is after some dose, so a real film may be impure. Growth doesn't count as self-limited where a longer dose of the precursor, or of a co-reactant with Al or Zn, was found to raise the deposit steeply, to several layers. All four functionals put every checked deposition from a halide, a carbonyl or RuO4 too far uphill, by about half of its enthalpy's mean size, so a lack of growth, or etching, may be false even where they agree. This model missed our pass mark against published processes (70% of each outcome right, and temperatures within 50 K, better than guessing their median and 75% in order). So did an earlier version, whose cases guided its changes. It ran at its own doses, on flat faces, and is fitted to no case, but wasn't built blind to any. Growth counted, self-limited or not, at any temperature that the paper tried, unless one foreign solid stayed favoured. The figures are rev-vdW-DF2's. Its new cases are too few for a pass. Of 6 processes that grew the metal, it grew it in 3, but all of those are just old cases with one more dose. In 6 that grew an oxide or a nitride, it grew no metal, but nothing else either. For 7 precursors, its temperatures of decomposition were a mean 219 K from the published ones (42% of the absolute temperature; +162 K with its sign), or 120 K (23%; +40 K) if their carbon can become graphite, against 85 K for guessing their median. Many of the published ones are only upper bounds, and one is disputed. On the old cases, which are no test of the changes, it grew the metal in 19 of the 24 that did (RPBE in 4, and rev-vdW-DF2 in 2 if every adsorbate crowds every other), and wrongly in 3 of the 11 that didn't. It was off by 78 K (16%; +58 K) in 18 lowest reported temperatures of growth, against 47 K for guessing, and by 267 K (50%; +255 K) in 8 of decomposition, or 126 K (24%; +37 K) with graphite, against 86 K. Temperatures outside 50 to 650 °C count as those ends, and without graphite 9 of the 15 precursors didn't decompose below 650 °C. Most of the processes that grew the metal burn the ligands of Ru, Rh or Ir, and none confirms the model's growth from a chloride, or of a silicide or an aluminide. The model also missed our pass mark on published processes for Co, Cu, Ni, Pt, W and four nitrides, with no silicide or aluminide among them. They were listed beforehand, but the model was then changed after runs on closely related cycles, and a few weren't calculated. In rev-vdW-DF2 it grew the metal in 13 of 15 that did (7 if every adsorbate crowds every other, and 4 in RPBE), though two of those were only a Cu precursor's own decomposition. The count stayed at 13 until more of nitrogen's steps were added, which made it 14, but that came after these results had been seen, so the gain is no test. It grew the metal in just 2 of 12 more that had been set aside as poorer tests. It grew a conducting nitride in 2 of 10 that did, and only from 450 °C. Of 28 that gave an oxide, another nitride or nothing, it wrongly grew the conductor in 11 (4 with that crowding), and nothing in 14. With O₂ or O₃ as the only co-reactant, all 12 processes of Co, Cu, Ni and W really gave oxides, but it gave the metal in 7. It was off by a mean 122 K (23% of the absolute temperature; +89 K with its sign) in 11 lowest reported temperatures of growth, most of all on the nitrides, against 79 K for guessing their median. In 11 temperatures of decomposition, many only bounds and none on Cu or Ni, it was off by 264 K (51%; +264 K), or 135 K (26%; +84 K) with graphite, against 66 K. Those figures count as 650 °C the 2 that didn't grow below that, and the 7 that didn't decompose (1 with graphite)."], "members": [{"member": "C49-TiSi₂(021)", "note": "None up to 923 K in RPBE. Perhaps lower in rev-vdW-DF2, r²SCAN+rVV10 and optB88-vdW. The precursor's carbon has no sink in the model's main runs, so any that stays shuts the face, and limits the growth by assumption. A lack of deposition by the precursor alone, or a window's upper end, is therefore no sign that it's stable. In the other limit, if its carbon can also become graphite with no barrier, which may be too easy, the precursor alone first goes on depositing at 600 °C in rev-vdW-DF2. Only bare C atoms and chains become graphite, so any other fragments can jam the face, and delay that by over 100 K.", "rev-vdW-DF2": 323.0, "r²SCAN+rVV10": 323.0, "optB88-vdW": 323.0}, {"member": "C54-TiSi₂(111)", "note": "None up to 923 K in RPBE. Perhaps lower in rev-vdW-DF2 and optB88-vdW. Any metal from the precursor by itself grows at this compound face's rates, though it would soon cover the face, so such growth may be false. The precursor's carbon has no sink in the model's main runs, so any that stays shuts the face, and limits the growth by assumption. A lack of deposition by the precursor alone, or a window's upper end, is therefore no sign that it's stable. In the other limit, if its carbon can also become graphite with no barrier, which may be too easy, the precursor alone first goes on depositing at 150 °C in rev-vdW-DF2. Only bare C atoms and chains become graphite, so any other fragments can jam the face, and delay that by over 100 K. Near or below the simulated amounts of C*, DFT's layers rebuild the face or react, so their saturation is unsure, and a real face may go on reacting.", "rev-vdW-DF2": 323.0, "r²SCAN+rVV10": 348.0, "optB88-vdW": 323.0}, {"member": "C54-TiSi₂(131)", "note": "None up to 923 K in RPBE. Perhaps lower in rev-vdW-DF2, r²SCAN+rVV10 and optB88-vdW. The precursor's carbon has no sink in the model's main runs, so any that stays shuts the face, and limits the growth by assumption. A lack of deposition by the precursor alone, or a window's upper end, is therefore no sign that it's stable. In the other limit, if its carbon can also become graphite with no barrier, which may be too easy, the precursor alone first goes on depositing at 375 °C in rev-vdW-DF2. Only bare C atoms and chains become graphite, so any other fragments can jam the face, and delay that by over 100 K.", "rev-vdW-DF2": 323.0, "r²SCAN+rVV10": 323.0, "optB88-vdW": 323.0}, {"member": "TiSi(210)", "note": "None up to 923 K in RPBE. Perhaps lower in rev-vdW-DF2 and optB88-vdW. With shared crowding, 398 K. Any metal from the precursor by itself grows at this compound face's rates, though it would soon cover the face, so such growth may be false. The precursor's carbon has no sink in the model's main runs, so any that stays shuts the face, and limits the growth by assumption. A lack of deposition by the precursor alone, or a window's upper end, is therefore no sign that it's stable. In the other limit, if its carbon can also become graphite with no barrier, which may be too easy, the precursor alone first goes on depositing at 200 °C in rev-vdW-DF2. Only bare C atoms and chains become graphite, so any other fragments can jam the face, and delay that by over 100 K.", "rev-vdW-DF2": 323.0, "r²SCAN+rVV10": 398.0, "optB88-vdW": 323.0}, {"member": "Ti₅Si₃(0001)", "note": "None up to 923 K in RPBE. Perhaps lower in rev-vdW-DF2, r²SCAN+rVV10 and optB88-vdW. The precursor's carbon has no sink in the model's main runs, so any that stays shuts the face, and limits the growth by assumption. A lack of deposition by the precursor alone, or a window's upper end, is therefore no sign that it's stable. In the other limit, if its carbon can also become graphite with no barrier, which may be too easy, the precursor alone still stops up to 650 °C in rev-vdW-DF2. Other residues, or fragments that don't reach bare C, can still shut the face, so that is no sign of stability either.", "rev-vdW-DF2": 323.0, "r²SCAN+rVV10": 323.0, "optB88-vdW": 323.0}], "agreement": {"margin": 25.0, "all methods": {"on_each_member's_sign": {"agree": 5, "disagree": 0}, "on_each_pair's_order": {"agree": 0, "disagree": 0, "too_close_to_tell": 10}}, "r²SCAN+rVV10 against rev-vdW-DF2": {"on_each_member's_sign": {"agree": 5, "disagree": 0}, "on_each_pair's_order": {"agree": 0, "disagree": 0, "too_close_to_tell": 10}, "mean_difference": 20.0, "mean_absolute_difference_as_percent_of_the_mean_size": 6.2, "mean_absolute_difference_in_changes_between_members_as_percent_of_their_mean_size": null}, "optB88-vdW against rev-vdW-DF2": {"on_each_member's_sign": {"agree": 5, "disagree": 0}, "on_each_pair's_order": {"agree": 0, "disagree": 0, "too_close_to_tell": 10}, "mean_difference": 0.0, "mean_absolute_difference_as_percent_of_the_mean_size": 0.0, "mean_absolute_difference_in_changes_between_members_as_percent_of_their_mean_size": null}}}, {"quantity": "the lowest temperature at which the precursor by itself goes on depositing if its carbon can also become graphite with no barrier, in K", "methods_and_checks": ["Our own mean-field simulations of thermal ALD on one face of the film, every 25 °C from 50 to 650 °C, with rate constants from plane-wave DFT: rev-vdW-DF2's structures and vibrations, and each functional's single points. Doses are 10 Pa of the precursor for 2 s and 100 Pa of each co-reactant for 10 s. optB88-vdW is close kin to rev-vdW-DF2, and RPBE has no dispersion, which can give a molecule a false barrier to landing. The model has only the film's own surface and buries free carbon only where a quantity says so, so it can miss the decomposition that ends a real window. It assumes that by-products never return, so that an uphill cycle can run, that a dose of Si or B limits itself, and that just one layer of a compound film can react in a cycle, and mixes freely. It also assumes that H and a co-reactant's own species don't crowd the precursor's, though in DFT's layers they do. Many windows rest on that, so a note gives rev-vdW-DF2's value with shared crowding where it differs. Each cycle has its own list of steps, whose choice can change a carbon-bearing precursor's growth hundreds of times, and decide whether there is any. A full layer can jam, since a step's products need their whole size in it, which can give a false lack of growth. Growth can be very sensitive to those sizes: making one residue 7% smaller cut one cycle's a hundredfold, and giving fragments that differ only in H their own sizes, in place of one, moved some onsets by over 200 K, in several functionals alike. Growth counts as the film's where it's near its composition, the precursor doesn't go on depositing with its residues, and no one foreign solid stays favoured, with over one atom a nm² of its foreign elements on the face, through all the doses (in unlimited growth, the precursor's) of the last cycle, or of most of the last ones where they swing. One usually is after some dose, so a real film may be impure. Growth doesn't count as self-limited where a longer dose of the precursor, or of a co-reactant with Al or Zn, was found to raise the deposit steeply, to several layers. All four functionals put every checked deposition from a halide, a carbonyl or RuO4 too far uphill, by about half of its enthalpy's mean size, so a lack of growth, or etching, may be false even where they agree. This model missed our pass mark against published processes (70% of each outcome right, and temperatures within 50 K, better than guessing their median and 75% in order). So did an earlier version, whose cases guided its changes. It ran at its own doses, on flat faces, and is fitted to no case, but wasn't built blind to any. Growth counted, self-limited or not, at any temperature that the paper tried, unless one foreign solid stayed favoured. The figures are rev-vdW-DF2's. Its new cases are too few for a pass. Of 6 processes that grew the metal, it grew it in 3, but all of those are just old cases with one more dose. In 6 that grew an oxide or a nitride, it grew no metal, but nothing else either. For 7 precursors, its temperatures of decomposition were a mean 219 K from the published ones (42% of the absolute temperature; +162 K with its sign), or 120 K (23%; +40 K) if their carbon can become graphite, against 85 K for guessing their median. Many of the published ones are only upper bounds, and one is disputed. On the old cases, which are no test of the changes, it grew the metal in 19 of the 24 that did (RPBE in 4, and rev-vdW-DF2 in 2 if every adsorbate crowds every other), and wrongly in 3 of the 11 that didn't. It was off by 78 K (16%; +58 K) in 18 lowest reported temperatures of growth, against 47 K for guessing, and by 267 K (50%; +255 K) in 8 of decomposition, or 126 K (24%; +37 K) with graphite, against 86 K. Temperatures outside 50 to 650 °C count as those ends, and without graphite 9 of the 15 precursors didn't decompose below 650 °C. Most of the processes that grew the metal burn the ligands of Ru, Rh or Ir, and none confirms the model's growth from a chloride, or of a silicide or an aluminide. The model also missed our pass mark on published processes for Co, Cu, Ni, Pt, W and four nitrides, with no silicide or aluminide among them. They were listed beforehand, but the model was then changed after runs on closely related cycles, and a few weren't calculated. In rev-vdW-DF2 it grew the metal in 13 of 15 that did (7 if every adsorbate crowds every other, and 4 in RPBE), though two of those were only a Cu precursor's own decomposition. The count stayed at 13 until more of nitrogen's steps were added, which made it 14, but that came after these results had been seen, so the gain is no test. It grew the metal in just 2 of 12 more that had been set aside as poorer tests. It grew a conducting nitride in 2 of 10 that did, and only from 450 °C. Of 28 that gave an oxide, another nitride or nothing, it wrongly grew the conductor in 11 (4 with that crowding), and nothing in 14. With O₂ or O₃ as the only co-reactant, all 12 processes of Co, Cu, Ni and W really gave oxides, but it gave the metal in 7. It was off by a mean 122 K (23% of the absolute temperature; +89 K with its sign) in 11 lowest reported temperatures of growth, most of all on the nitrides, against 79 K for guessing their median. In 11 temperatures of decomposition, many only bounds and none on Cu or Ni, it was off by 264 K (51%; +264 K), or 135 K (26%; +84 K) with graphite, against 66 K. Those figures count as 650 °C the 2 that didn't grow below that, and the 7 that didn't decompose (1 with graphite)."], "members": [{"member": "C49-TiSi₂(021)", "note": "No temperature can be given in RPBE. With shared crowding, none. The precursor's carbon has no sink in the model's main runs, so any that stays shuts the face, and limits the growth by assumption. A lack of deposition by the precursor alone, or a window's upper end, is therefore no sign that it's stable. In the other limit, if its carbon can also become graphite with no barrier, which may be too easy, the precursor alone first goes on depositing at 600 °C in rev-vdW-DF2. Only bare C atoms and chains become graphite, so any other fragments can jam the face, and delay that by over 100 K.", "rev-vdW-DF2": 873.0, "r²SCAN+rVV10": 923.0, "optB88-vdW": 898.0}, {"member": "C54-TiSi₂(111)", "note": "No temperature can be given in RPBE. Any metal from the precursor by itself grows at this compound face's rates, though it would soon cover the face, so such growth may be false. The precursor's carbon has no sink in the model's main runs, so any that stays shuts the face, and limits the growth by assumption. A lack of deposition by the precursor alone, or a window's upper end, is therefore no sign that it's stable. In the other limit, if its carbon can also become graphite with no barrier, which may be too easy, the precursor alone first goes on depositing at 150 °C in rev-vdW-DF2. Only bare C atoms and chains become graphite, so any other fragments can jam the face, and delay that by over 100 K. Near or below the simulated amounts of C*, DFT's layers rebuild the face or react, so their saturation is unsure, and a real face may go on reacting.", "rev-vdW-DF2": 423.0, "r²SCAN+rVV10": 448.0, "optB88-vdW": 423.0}, {"member": "C54-TiSi₂(131)", "note": "No temperature can be given in RPBE. With shared crowding, 623 K. The precursor's carbon has no sink in the model's main runs, so any that stays shuts the face, and limits the growth by assumption. A lack of deposition by the precursor alone, or a window's upper end, is therefore no sign that it's stable. In the other limit, if its carbon can also become graphite with no barrier, which may be too easy, the precursor alone first goes on depositing at 375 °C in rev-vdW-DF2. Only bare C atoms and chains become graphite, so any other fragments can jam the face, and delay that by over 100 K.", "rev-vdW-DF2": 648.0, "r²SCAN+rVV10": 923.0, "optB88-vdW": 673.0}, {"member": "TiSi(210)", "note": "No temperature can be given in RPBE. With shared crowding, 498 K. Any metal from the precursor by itself grows at this compound face's rates, though it would soon cover the face, so such growth may be false. The precursor's carbon has no sink in the model's main runs, so any that stays shuts the face, and limits the growth by assumption. A lack of deposition by the precursor alone, or a window's upper end, is therefore no sign that it's stable. In the other limit, if its carbon can also become graphite with no barrier, which may be too easy, the precursor alone first goes on depositing at 200 °C in rev-vdW-DF2. Only bare C atoms and chains become graphite, so any other fragments can jam the face, and delay that by over 100 K.", "rev-vdW-DF2": 473.0, "r²SCAN+rVV10": 523.0, "optB88-vdW": 498.0}, {"member": "Ti₅Si₃(0001)", "note": "No temperature can be given in rev-vdW-DF2, r²SCAN+rVV10, optB88-vdW and RPBE. The precursor's carbon has no sink in the model's main runs, so any that stays shuts the face, and limits the growth by assumption. A lack of deposition by the precursor alone, or a window's upper end, is therefore no sign that it's stable. In the other limit, if its carbon can also become graphite with no barrier, which may be too easy, the precursor alone still stops up to 650 °C in rev-vdW-DF2. Other residues, or fragments that don't reach bare C, can still shut the face, so that is no sign of stability either."}], "agreement": {"margin": 25.0, "all methods": {"on_each_member's_sign": {"agree": 4, "disagree": 0}, "on_each_pair's_order": {"agree": 5, "disagree": 0, "too_close_to_tell": 1}}, "r²SCAN+rVV10 against rev-vdW-DF2": {"on_each_member's_sign": {"agree": 4, "disagree": 0}, "on_each_pair's_order": {"agree": 5, "disagree": 0, "too_close_to_tell": 1}, "mean_difference": 100.0, "mean_absolute_difference_as_percent_of_the_mean_size": 16.5, "mean_absolute_difference_in_changes_between_members_as_percent_of_their_mean_size": 49.2}, "optB88-vdW against rev-vdW-DF2": {"on_each_member's_sign": {"agree": 4, "disagree": 0}, "on_each_pair's_order": {"agree": 6, "disagree": 0}, "mean_difference": 18.8, "mean_absolute_difference_as_percent_of_the_mean_size": 3.1, "mean_absolute_difference_in_changes_between_members_as_percent_of_their_mean_size": 4.9}}}, {"quantity": "the width of the film's window of self-limited growth up to 400 °C, in K (25 for each temperature in it)", "methods_and_checks": ["Our own mean-field simulations of thermal ALD on one face of the film, every 25 °C from 50 to 650 °C, with rate constants from plane-wave DFT: rev-vdW-DF2's structures and vibrations, and each functional's single points. Doses are 10 Pa of the precursor for 2 s and 100 Pa of each co-reactant for 10 s. optB88-vdW is close kin to rev-vdW-DF2, and RPBE has no dispersion, which can give a molecule a false barrier to landing. The model has only the film's own surface and buries free carbon only where a quantity says so, so it can miss the decomposition that ends a real window. It assumes that by-products never return, so that an uphill cycle can run, that a dose of Si or B limits itself, and that just one layer of a compound film can react in a cycle, and mixes freely. It also assumes that H and a co-reactant's own species don't crowd the precursor's, though in DFT's layers they do. Many windows rest on that, so a note gives rev-vdW-DF2's value with shared crowding where it differs. Each cycle has its own list of steps, whose choice can change a carbon-bearing precursor's growth hundreds of times, and decide whether there is any. A full layer can jam, since a step's products need their whole size in it, which can give a false lack of growth. Growth can be very sensitive to those sizes: making one residue 7% smaller cut one cycle's a hundredfold, and giving fragments that differ only in H their own sizes, in place of one, moved some onsets by over 200 K, in several functionals alike. Growth counts as the film's where it's near its composition, the precursor doesn't go on depositing with its residues, and no one foreign solid stays favoured, with over one atom a nm² of its foreign elements on the face, through all the doses (in unlimited growth, the precursor's) of the last cycle, or of most of the last ones where they swing. One usually is after some dose, so a real film may be impure. Growth doesn't count as self-limited where a longer dose of the precursor, or of a co-reactant with Al or Zn, was found to raise the deposit steeply, to several layers. All four functionals put every checked deposition from a halide, a carbonyl or RuO4 too far uphill, by about half of its enthalpy's mean size, so a lack of growth, or etching, may be false even where they agree. This model missed our pass mark against published processes (70% of each outcome right, and temperatures within 50 K, better than guessing their median and 75% in order). So did an earlier version, whose cases guided its changes. It ran at its own doses, on flat faces, and is fitted to no case, but wasn't built blind to any. Growth counted, self-limited or not, at any temperature that the paper tried, unless one foreign solid stayed favoured. The figures are rev-vdW-DF2's. Its new cases are too few for a pass. Of 6 processes that grew the metal, it grew it in 3, but all of those are just old cases with one more dose. In 6 that grew an oxide or a nitride, it grew no metal, but nothing else either. For 7 precursors, its temperatures of decomposition were a mean 219 K from the published ones (42% of the absolute temperature; +162 K with its sign), or 120 K (23%; +40 K) if their carbon can become graphite, against 85 K for guessing their median. Many of the published ones are only upper bounds, and one is disputed. On the old cases, which are no test of the changes, it grew the metal in 19 of the 24 that did (RPBE in 4, and rev-vdW-DF2 in 2 if every adsorbate crowds every other), and wrongly in 3 of the 11 that didn't. It was off by 78 K (16%; +58 K) in 18 lowest reported temperatures of growth, against 47 K for guessing, and by 267 K (50%; +255 K) in 8 of decomposition, or 126 K (24%; +37 K) with graphite, against 86 K. Temperatures outside 50 to 650 °C count as those ends, and without graphite 9 of the 15 precursors didn't decompose below 650 °C. Most of the processes that grew the metal burn the ligands of Ru, Rh or Ir, and none confirms the model's growth from a chloride, or of a silicide or an aluminide. The model also missed our pass mark on published processes for Co, Cu, Ni, Pt, W and four nitrides, with no silicide or aluminide among them. They were listed beforehand, but the model was then changed after runs on closely related cycles, and a few weren't calculated. In rev-vdW-DF2 it grew the metal in 13 of 15 that did (7 if every adsorbate crowds every other, and 4 in RPBE), though two of those were only a Cu precursor's own decomposition. The count stayed at 13 until more of nitrogen's steps were added, which made it 14, but that came after these results had been seen, so the gain is no test. It grew the metal in just 2 of 12 more that had been set aside as poorer tests. It grew a conducting nitride in 2 of 10 that did, and only from 450 °C. Of 28 that gave an oxide, another nitride or nothing, it wrongly grew the conductor in 11 (4 with that crowding), and nothing in 14. With O₂ or O₃ as the only co-reactant, all 12 processes of Co, Cu, Ni and W really gave oxides, but it gave the metal in 7. It was off by a mean 122 K (23% of the absolute temperature; +89 K with its sign) in 11 lowest reported temperatures of growth, most of all on the nitrides, against 79 K for guessing their median. In 11 temperatures of decomposition, many only bounds and none on Cu or Ni, it was off by 264 K (51%; +264 K), or 135 K (26%; +84 K) with graphite, against 66 K. Those figures count as 650 °C the 2 that didn't grow below that, and the 7 that didn't decompose (1 with graphite)."], "members": [{"member": "C49-TiSi₂(021)", "note": "The precursor's carbon has no sink in the model's main runs, so any that stays shuts the face, and limits the growth by assumption. A lack of deposition by the precursor alone, or a window's upper end, is therefore no sign that it's stable. In the other limit, if its carbon can also become graphite with no barrier, which may be too easy, the precursor alone first goes on depositing at 600 °C in rev-vdW-DF2. Only bare C atoms and chains become graphite, so any other fragments can jam the face, and delay that by over 100 K. ", "rev-vdW-DF2": 0.0, "r²SCAN+rVV10": 0.0, "optB88-vdW": 0.0, "RPBE": 0.0}, {"member": "C54-TiSi₂(111)", "note": "Any metal from the precursor by itself grows at this compound face's rates, though it would soon cover the face, so such growth may be false. The precursor's carbon has no sink in the model's main runs, so any that stays shuts the face, and limits the growth by assumption. A lack of deposition by the precursor alone, or a window's upper end, is therefore no sign that it's stable. In the other limit, if its carbon can also become graphite with no barrier, which may be too easy, the precursor alone first goes on depositing at 150 °C in rev-vdW-DF2. Only bare C atoms and chains become graphite, so any other fragments can jam the face, and delay that by over 100 K. Near or below the simulated amounts of C* and Si*, DFT's layers rebuild the face or react, so their saturation is unsure, and a real face may go on reacting.", "rev-vdW-DF2": 0.0, "r²SCAN+rVV10": 0.0, "optB88-vdW": 0.0, "RPBE": 0.0}, {"member": "C54-TiSi₂(131)", "note": "The precursor's carbon has no sink in the model's main runs, so any that stays shuts the face, and limits the growth by assumption. A lack of deposition by the precursor alone, or a window's upper end, is therefore no sign that it's stable. In the other limit, if its carbon can also become graphite with no barrier, which may be too easy, the precursor alone first goes on depositing at 375 °C in rev-vdW-DF2. Only bare C atoms and chains become graphite, so any other fragments can jam the face, and delay that by over 100 K. Near or below the simulated amounts of Si*, DFT's layers rebuild the face or react, so their saturation is unsure, and a real face may go on reacting.", "rev-vdW-DF2": 0.0, "r²SCAN+rVV10": 0.0, "optB88-vdW": 0.0, "RPBE": 0.0}, {"member": "TiSi(210)", "note": "Any metal from the precursor by itself grows at this compound face's rates, though it would soon cover the face, so such growth may be false. The precursor's carbon has no sink in the model's main runs, so any that stays shuts the face, and limits the growth by assumption. A lack of deposition by the precursor alone, or a window's upper end, is therefore no sign that it's stable. In the other limit, if its carbon can also become graphite with no barrier, which may be too easy, the precursor alone first goes on depositing at 200 °C in rev-vdW-DF2. Only bare C atoms and chains become graphite, so any other fragments can jam the face, and delay that by over 100 K. Growth counts as self-limited at 650 °C in r²SCAN+rVV10; 250 to 350 °C in optB88-vdW, though it's unlimited at a lower temperature. Only thresholds tell the two apart, so it may still rise in step with the dose.", "rev-vdW-DF2": 0.0, "r²SCAN+rVV10": 0.0, "optB88-vdW": 0.0, "RPBE": 0.0}, {"member": "Ti₅Si₃(0001)", "note": "The precursor's carbon has no sink in the model's main runs, so any that stays shuts the face, and limits the growth by assumption. A lack of deposition by the precursor alone, or a window's upper end, is therefore no sign that it's stable. In the other limit, if its carbon can also become graphite with no barrier, which may be too easy, the precursor alone still stops up to 650 °C in rev-vdW-DF2. Other residues, or fragments that don't reach bare C, can still shut the face, so that is no sign of stability either. At 175 and 250 to 275 °C in RPBE the cycles don't settle, but swing, and their mean is given. Such swings need the model's uniform layer, and may not be real. In rev-vdW-DF2 at 275 to 400 °C a dose converts or removes nearly all of the main solid in the one layer within reach, so with a deeper reach it might go on.", "rev-vdW-DF2": 0.0, "r²SCAN+rVV10": 0.0, "optB88-vdW": 0.0, "RPBE": 0.0}], "agreement": {"margin": 25.0, "all methods but RPBE": {"on_each_member's_sign": {"agree": 0, "disagree": 0, "too_close_to_tell": 5}, "on_each_pair's_order": {"agree": 0, "disagree": 0, "too_close_to_tell": 10}}, "all methods": {"on_each_member's_sign": {"agree": 0, "disagree": 0, "too_close_to_tell": 5}, "on_each_pair's_order": {"agree": 0, "disagree": 0, "too_close_to_tell": 10}}, "r²SCAN+rVV10 against rev-vdW-DF2": {"on_each_member's_sign": {"agree": 0, "disagree": 0, "too_close_to_tell": 5}, "on_each_pair's_order": {"agree": 0, "disagree": 0, "too_close_to_tell": 10}, "mean_difference": 0.0, "mean_absolute_difference_as_percent_of_the_mean_size": null, "mean_absolute_difference_in_changes_between_members_as_percent_of_their_mean_size": null}, "optB88-vdW against rev-vdW-DF2": {"on_each_member's_sign": {"agree": 0, "disagree": 0, "too_close_to_tell": 5}, "on_each_pair's_order": {"agree": 0, "disagree": 0, "too_close_to_tell": 10}, "mean_difference": 0.0, "mean_absolute_difference_as_percent_of_the_mean_size": null, "mean_absolute_difference_in_changes_between_members_as_percent_of_their_mean_size": null}, "RPBE against rev-vdW-DF2": {"on_each_member's_sign": {"agree": 0, "disagree": 0, "too_close_to_tell": 5}, "on_each_pair's_order": {"agree": 0, "disagree": 0, "too_close_to_tell": 10}, "mean_difference": 0.0, "mean_absolute_difference_as_percent_of_the_mean_size": null, "mean_absolute_difference_in_changes_between_members_as_percent_of_their_mean_size": null}}}]}